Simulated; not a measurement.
{"series": "Single impacts of H on bare Si₀.₅Ge₀.₅(100), with buckled dimers (p(2×2)), along the normal, aimed at a point 0.1 Å from the highest Si atom", "what_changes": "the impact's energy", "about": "These values are gathered from the members' own records, and the series may have further members that aren't given here. A pair of members is compared in the methods that have both. The methods disagree on it if two put it in opposite orders, each by more than any stated margin, and it's otherwise too close to tell if one is within that margin. Signs are counted likewise. A percentage is null where the mean size is within the margin. Agreement between methods doesn't show that they're right.", "quantities": [{"quantity": "the share of its energy that the projectile takes away, in %", "methods_and_checks": ["Each value is from one trajectory of a neutral atom into a slab at rest, by Born–Oppenheimer dynamics in VASP in the functional that is named. It hasn't been checked against measurements. The periodic cells are small, which can change what leaves and the damage. Such cells were tested against much larger ones with Ar, on a learned potential. Where either cell lost an atom off its top, both lost as many in about 70%. The counts of broken bonds differed by 28% of their mean. Bonds are judged by distance."], "members": [{"member": "5 eV", "note": "In r²SCAN: The H is reflected, and keeps 4.52 eV (90.4% of its energy). Nothing else leaves within 75 fs. No bond is left broken or new.", "r²SCAN": 90.4}, {"member": "25 eV", "note": "In r²SCAN: The H is reflected, and keeps 22.07 eV (88.3% of its energy). Nothing else leaves within 97 fs. No bond is left broken or new. Its own record lists a doubt.", "r²SCAN": 88.3}]}, {"quantity": "the projectile's greatest depth beneath the host's highest atom, in Å", "methods_and_checks": ["Each value is from one trajectory of a neutral atom into a slab at rest, by Born–Oppenheimer dynamics in VASP in the functional that is named. It hasn't been checked against measurements."], "members": [{"member": "5 eV", "r²SCAN": -0.02}, {"member": "25 eV", "note": "Its own record lists a doubt.", "r²SCAN": 0.28}]}, {"quantity": "the greatest kinetic energy of any of the slab's atoms, in eV", "methods_and_checks": ["Each value is from one trajectory of a neutral atom into a slab at rest, by Born–Oppenheimer dynamics in VASP in the functional that is named. It hasn't been checked against measurements."], "members": [{"member": "5 eV", "r²SCAN": 0.59}, {"member": "25 eV", "note": "Its own record lists a doubt.", "r²SCAN": 3.03}]}, {"quantity": "the potential energy at the step with the greatest force on the projectile, in eV", "methods_and_checks": ["Single points in VASP on structures from one r²SCAN trajectory for each member, counted from the slab at rest and the projectile far away. All the methods share those structures, and what an impact leaves is partly chance, so their agreement doesn't make a jump between members a trend. No such energy has been checked against a measurement."], "members": [{"member": "5 eV", "r²SCAN": 4.7, "r²SCAN+rVV10": 4.69, "PBEsol": 4.72, "RPBE": 4.93}, {"member": "25 eV", "note": "Its own record lists a doubt.", "r²SCAN": 23.67, "r²SCAN+rVV10": 23.66, "PBEsol": 23.65, "RPBE": 23.92}], "agreement": {"margin": 0.2, "all methods": {"on_each_member's_sign": {"agree": 2, "disagree": 0}, "on_each_pair's_order": {"agree": 1, "disagree": 0}}, "r²SCAN+rVV10 against r²SCAN": {"on_each_member's_sign": {"agree": 2, "disagree": 0}, "on_each_pair's_order": {"agree": 1, "disagree": 0}, "mean_difference": -0.01, "mean_absolute_difference_as_percent_of_the_mean_size": 0.1, "mean_absolute_difference_in_changes_between_members_as_percent_of_their_mean_size": 0.0}, "PBEsol against r²SCAN": {"on_each_member's_sign": {"agree": 2, "disagree": 0}, "on_each_pair's_order": {"agree": 1, "disagree": 0}, "mean_difference": 0.0, "mean_absolute_difference_as_percent_of_the_mean_size": 0.1, "mean_absolute_difference_in_changes_between_members_as_percent_of_their_mean_size": 0.2}, "RPBE against r²SCAN": {"on_each_member's_sign": {"agree": 2, "disagree": 0}, "on_each_pair's_order": {"agree": 1, "disagree": 0}, "mean_difference": 0.24, "mean_absolute_difference_as_percent_of_the_mean_size": 1.7, "mean_absolute_difference_in_changes_between_members_as_percent_of_their_mean_size": 0.1}}}]}